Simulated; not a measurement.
{"material": "P6₃/mmc Ti(0001) on Cmcm Gd₃NbO₇(100)", "family": "metals on semiconductors and insulators", "design": {"substrate": "Gd3NbO7", "film": "Ti", "fit": 1}, "method": "One abrupt interface between two stoichiometric slabs in vacuum, at 0 K, with the film strained to the substrate. Indices are on the axes of each space group's standard setting. Each crystal was relaxed beforehand in r²SCAN+rVV10 in VASP. The learned potential PET-MAD ranked its faces and endings, and with D3 chose the arrangement, and but for magnetic metals and some other magnets set the film's thinning and inner displacements and each slab's far face, which DFT holds as they are. r²SCAN+rVV10 in our DFT code (PAW, 480 eV, dipole correction) relaxed up to 6 Å on each side of the interface, and the same atoms of each slab alone, for up to three pairs of endings. The values are those of the pair with the highest work of separation less the cost of its two cuts, which is the potential's less what the bare slabs gain in DFT. Band edges are those of the unstrained bulk crystals in HSE06, plus any spin–orbit shift from r²SCAN in VASP, lined up by the atoms' potentials in each slab's middle, and followed to the interface along any field there.", "check_against_measurements": {"summary": "The barriers were compared with published measurements on 249 pairs, whatever face was measured and with a pair's two barriers related by its measured gap, and were 0.45 eV off for electrons and 0.53 for holes (root mean square), with the largest misses on wide gaps. Their differences between two substrates under one metal beat predicting none, though for electrons only narrowly without the gaps of over 5 eV, but those between two metals on one substrate didn't: they were 0.44 eV off against 0.38, though 70% of those measured at 0.2 eV or more had the right sign. The works were compared with those of 62 pairs, mostly from liquid drops on ceramics or glass and then raised by 28% (the median by which the solid metals' calculated surface energies exceed their liquids' measured surface tensions), and were 0.76 J/m² too high on average, most of all on nitrides, SiC and diamond, and their differences were worse than predicting none (1.04 against 0.54 J/m²). The dipole is unchecked. Where two metals' barriers were calculated to differ by 0.65 eV or more, the measured difference was typically a third of that, so a ranking of metals is the calculation's, and may not hold in real contacts. The 25 electron barriers that were calculated at 0.6 eV or less, with 1.5 eV or more for holes, were 0.5 eV too low on average. About a fifth of the library was added after this comparison: most of its magnets, ordered alloys and semimetals, every crystal of over 24 atoms, and those with Pr, Nd or a noble gas. Eleven electron barriers with those metals, seven of them Cr's, were then 0.77 eV off, or 0.43 without Cr on BN, which was 2.2 eV too low. Three more were stopped unfinished.", "properties": {"electron barrier": {"bar": "missed, with an error in a change of substrate of 0.63 eV, against a bar of 0.40 and 1.31 for predicting no change", "least_change_taken_as_resolved": "0.65 eV"}, "hole barrier": {"bar": "missed, with an error in a change of substrate of 0.80 eV, against a bar of 0.40 and 1.71 for predicting no change", "least_change_taken_as_resolved": "0.8 eV"}}, "failed": {"a barrier's change between two metals on one substrate": "an error of 0.44 eV, against a bar of 0.40 and 0.38 for predicting no change", "work of separation": "an error in a change of 1.04 J/m², against a bar of 0.45 and 0.54 for predicting no change"}}, "known_limit": "Against measurements of liquid metals on crystals with a gap, this method's works of separation did worse than predicting no change. They are those of ideal, clean faces, and can be many times the measured ones, above all on diamond, SiC and nitrides. Where our DFT code holds a lanthanide's 4f shell in the core, it uses pslibrary's PAW files with an added f projector. That projector was set by agreement with VASP, so a repeat in VASP isn't wholly independent.", "warnings": ["The 4f electrons of Gd are held in the core, as for a trivalent atom, by pslibrary's PAW files with an added f projector that was set by agreement with VASP.", "Nothing tests how far the two crystals would react in time, or whether this interface could be grown. Other faces, endings or oxygen contents can give very different values."], "caution": "Some of these results are doubtful; see the notes after them.", "substrate": {"formula": "Gd3NbO7", "space_group": "Cmcm", "lattice_lengths_A": [7.429, 10.543, 7.512], "face": "(100)", "cells_in_the_ending": 1, "outer_planes_before_relaxing": "Gd₂, O₄ at 0.5 Å, Gd₂Nb₂O₆ at 2.0 Å (the cut goes through a plane of Gd₄O₄, and leaves it partly filled, with Gd₂)", "on_the_relaxed_bare_face": "each element's outermost atom lies at a depth of 0.0 Å for O, 0.1 Å for Gd and 1.5 Å for Nb", "hse06_gap_eV": 4.26, "r2scan_rvv10_gap_without_spin_orbit_coupling_eV": 3.24, "spin_orbit_coupling_included": true, "bare_ionisation_energy_eV": 6.01, "bare_electron_affinity_eV": 1.76}, "film": {"formula": "Ti", "space_group": "P6_3/mmc", "lattice_lengths_A": [2.93, 2.93, 4.638], "face": "(0001)", "cells_in_the_ending": 1, "outer_planes_before_relaxing": "Ti, Ti at 2.3 Å", "note": "The lattice lengths are the unstrained crystal's, and the bare levels the strained film's.", "bare_work_function_eV": 4.75}, "fit": "11 cells of Ti(0001) on 1 of Gd₃NbO₇(100), with [5-4-10] along [001], in 79.2 Å² and 165 atoms; the film is strained by +1.4% and −4.5% in the plane and +0.6% along its normal", "values": {"electron_barrier_eV": 0.28, "hole_barrier_eV": 3.98, "work_of_separation_J_per_m2": 2.49, "shortest_distance_across_A": 1.9, "interface_dipole_eV": 2.72}, "standard_errors": {"electron_barrier_eV": 0.2, "hole_barrier_eV": 0.2, "interface_dipole_eV": 0.2}, "definitions": {"electron_barrier_eV": "The substrate's conduction edge less the Fermi level.", "hole_barrier_eV": "The Fermi level less the substrate's valence edge.", "work_of_separation_J_per_m2": "The energy to part the interface into two relaxed slabs, with the film still strained.", "shortest_distance_across_A": "The shortest distance between an atom of the substrate and one of the film.", "interface_dipole_eV": "How far joining raises the film's levels against the substrate's, from where a common vacuum level puts them.", "standard_errors": "Rough allowances for tied endings, a field in a slab, charge in r²SCAN's bands or a semimetal's gap on the k-mesh. They aren't statistical, and leave out the method's own error."}, "search": ["the learned potential PET-MAD, with D3's dispersion, relaxed 56 placings of 3 pairs of endings, and has a work of separation of 2.84 J/m² for this one", "Gd₃NbO₇ ends, before relaxing and in one cell of its face, in Gd₂, O₄ at 0.5 Å, Gd₂Nb₂O₆ at 2.0 Å (the cut goes through a plane of Gd₄O₄, and leaves it partly filled, with Gd₂)", "Ti ends, before relaxing and in one cell of its face, in Ti, Ti at 2.3 Å", "the potential has no spin, and was given Y in place of Gd"], "other_endings": ["in the same DFT with Gd₃NbO₇ ending in O, Gd₂O₃ at 0.7 Å, Gd₂Nb₂O₆ at 2.3 Å (the cut goes through a plane of Gd₂O₄, and leaves it partly filled, with O), which ranks 0.15 J/m² behind: electron barrier 0.58 eV, hole barrier 3.68 eV, dipole +2.96 eV and work of separation 2.25 J/m², with a bare ionisation energy of 5.48 eV for Gd₃NbO₇ and Ti–O nearest across (its joined cell's furthest atom, of O, moved 1.74 Å; less sure, for a rearranged joined cell and the start of a reaction or of mixing)", "in the same DFT with Gd₃NbO₇ ending in Gd₂O₄, Gd₂Nb₂O₆ at 1.7 Å (the cut goes through a plane of Gd₄O₄, and leaves it partly filled, with Gd₂O₄), which ranks 0.22 J/m² behind: electron barrier 0.31 eV, hole barrier 3.95 eV, dipole +4.08 eV and work of separation 2.17 J/m², with a bare ionisation energy of 4.62 eV for Gd₃NbO₇ and Ti–O nearest across (its joined cell's furthest atom, of O, moved 1.83 Å; less sure, for a field in a slab, a rearranged joined cell and the start of a reaction or of mixing)"], "bonding": "shortest distance across 1.90 Å (Ti–O, the film's atom first); contacts within 1.17 times their covalent radii and 0.7 Å of both atoms' shortest: Ti–O 17.7 per nm² at 1.90–2.25 Å, Ti–Gd 3.8 per nm² at 2.63–3.63 Å", "structure": {"cell_A": [[7.512, 0.0, 0.0], [0.0, 10.543, 0.0], [0.0, 0.0, 43.2]], "symbols": "Gd Gd O O O O Gd Gd Nb Nb O O O O O O O O O O Gd Gd Gd Gd O O O O Gd Gd Nb Nb O O O O O O O O O O Gd Gd Gd Gd O O O O Gd Gd Nb Nb O O O O O O O O O O Gd Gd Gd Gd O O O O Gd Gd Nb Nb O O O O O O O O O O Gd Gd Gd Gd O O O O Gd Gd Nb Nb O O O O O O O O O O Gd Gd Ti Ti Ti Ti Ti Ti Ti Ti Ti Ti Ti Ti Ti Ti Ti Ti Ti Ti Ti Ti Ti Ti Ti Ti Ti Ti Ti Ti Ti Ti Ti Ti Ti Ti Ti Ti Ti Ti Ti Ti Ti Ti Ti Ti Ti Ti Ti Ti Ti Ti Ti Ti Ti Ti Ti", "substrate_atoms": 110, "positions_from_the_learned_potential_A": [[1.88, 7.86, 7.13], [1.87, 3.07, 7.23], [0.4, 6.56, 7.47], [3.36, 6.55, 7.46], [7.38, 3.82, 7.41], [3.89, 3.81, 7.41], [3.9, 10.51, 9.17], [7.37, 10.51, 9.16], [3.82, 5.16, 8.72], [7.46, 5.16, 8.73], [1.87, 1.45, 8.51], [5.63, 9.16, 8.73], [1.88, 4.51, 8.87], [5.63, 5.75, 8.87], [1.88, 9.18, 8.74], [5.64, 1.26, 9.02], [7.34, 3.95, 10.33], [3.93, 3.95, 10.34], [0.21, 6.56, 10.28], [3.55, 6.56, 10.27], [1.88, 2.87, 10.54], [5.63, 7.62, 10.34], [5.63, 2.57, 10.74], [1.88, 7.94, 10.76], [0.3, 1.28, 11.02], [3.45, 1.28, 11.02], [7.24, 9.23, 11.03], [4.03, 9.23, 11.03], [3.76, 5.27, 12.49], [0.0, 5.27, 12.49], [3.76, 0.0, 12.49], [0.0, 0.0, 12.49], [1.88, 6.7, 12.49], [5.63, 3.84, 12.49], [1.88, 9.85, 12.49], [5.63, 0.7, 12.49], [1.88, 3.91, 12.49], [5.63, 6.64, 12.49], [7.27, 9.24, 13.95], [3.99, 9.24, 13.95], [0.24, 1.3, 13.95], [3.52, 1.3, 13.95], [1.88, 8.1, 14.22], [5.63, 2.44, 14.22], [5.63, 7.72, 14.48], [1.88, 2.83, 14.48], [0.24, 6.58, 14.75], [3.52, 6.58, 14.75], [7.27, 3.97, 14.75], [3.99, 3.97, 14.75], [3.76, 0.0, 16.21], [0.0, 0.0, 16.21], [3.76, 5.27, 16.21], [0.0, 5.27, 16.21], [1.88, 1.43, 16.21], [5.63, 9.11, 16.21], [1.88, 4.57, 16.21], [5.63, 5.97, 16.21], [1.88, 9.18, 16.21], [5.63, 1.37, 16.21], [7.27, 3.97, 17.67], [3.99, 3.97, 17.67], [0.24, 6.58, 17.67], [3.52, 6.58, 17.67], [1.88, 2.83, 17.93], [5.63, 7.72, 17.93], [5.63, 2.44, 18.2], [1.88, 8.1, 18.2], [0.24, 1.3, 18.46], [3.52, 1.3, 18.46], [7.27, 9.24, 18.46], [3.99, 9.24, 18.46], [3.73, 5.29, 19.67], [0.06, 5.3, 19.74], [3.77, 10.52, 19.9], [0.07, 10.52, 19.85], [1.89, 6.68, 19.85], [5.64, 3.85, 19.98], [1.88, 9.8, 19.88], [5.65, 0.68, 19.94], [1.88, 3.85, 20.06], [5.64, 6.59, 19.82], [7.31, 9.09, 21.32], [3.94, 9.11, 21.34], [0.31, 1.26, 21.39], [3.38, 1.24, 21.41], [1.85, 7.81, 21.69], [5.69, 2.38, 21.53], [5.69, 7.56, 21.78], [1.84, 2.8, 22.18], [0.27, 6.27, 22.07], [3.57, 6.28, 22.0], [7.18, 3.56, 22.94], [4.19, 3.52, 22.77], [3.7, 10.42, 23.32], [7.42, 10.37, 23.23], [3.88, 5.2, 23.57], [0.12, 5.33, 23.97], [1.79, 1.27, 23.89], [5.56, 9.04, 23.44], [1.99, 4.64, 23.82], [5.68, 6.06, 23.53], [1.81, 9.02, 23.62], [5.59, 1.08, 23.29], [6.59, 4.68, 25.7], [4.08, 3.63, 25.55], [0.19, 7.2, 24.95], [3.73, 6.15, 25.37], [5.48, 7.74, 25.06], [5.88, 2.71, 24.64], [2.7, 7.16, 36.07], [3.76, 8.37, 33.88], [2.75, 7.18, 31.52], [3.67, 8.38, 29.35], [3.04, 7.21, 26.99], [4.75, 5.24, 36.07], [5.81, 6.46, 33.88], [4.8, 5.26, 31.52], [5.73, 6.25, 29.25], [4.99, 5.02, 26.83], [7.48, 6.2, 36.07], [1.02, 7.41, 33.88], [0.02, 6.22, 31.52], [0.96, 7.45, 29.1], [0.25, 6.14, 26.66], [4.07, 2.36, 36.07], [5.12, 3.58, 33.88], [4.11, 2.38, 31.52], [5.17, 3.48, 29.15], [4.08, 2.21, 27.02], [6.8, 3.32, 36.07], [0.34, 4.54, 33.88], [6.84, 3.34, 31.52], [0.39, 4.59, 29.24], [0.02, 3.26, 27.05], [2.02, 4.28, 36.07], [3.07, 5.5, 33.88], [2.06, 4.3, 31.52], [3.02, 5.31, 28.89], [2.35, 4.52, 26.02], [3.39, 10.03, 36.07], [4.44, 0.71, 33.88], [3.43, 10.05, 31.52], [4.44, 0.61, 29.21], [3.79, 9.93, 26.91], [6.12, 0.45, 36.07], [7.17, 1.66, 33.88], [6.16, 0.47, 31.52], [7.23, 1.62, 29.3], [6.6, 0.36, 26.89], [1.34, 1.4, 36.07], [2.39, 2.62, 33.88], [1.38, 1.43, 31.52], [2.29, 2.56, 28.96], [1.58, 1.27, 25.78], [5.44, 8.11, 36.07], [6.49, 9.33, 33.88], [5.48, 8.13, 31.52], [6.6, 9.54, 29.45], [5.82, 8.16, 27.7], [0.65, 9.07, 36.07], [1.71, 10.29, 33.88], [0.7, 9.09, 31.52], [1.6, 10.26, 28.4], [1.31, 8.76, 25.55]], "relaxed_positions_A": [[1.88, 7.86, 7.13], [1.87, 3.07, 7.23], [0.4, 6.56, 7.47], [3.36, 6.55, 7.46], [7.38, 3.82, 7.41], [3.89, 3.81, 7.41], [3.9, 10.51, 9.17], [7.37, 10.51, 9.16], [3.82, 5.16, 8.72], [7.46, 5.16, 8.73], [1.87, 1.45, 8.51], [5.63, 9.16, 8.73], [1.88, 4.51, 8.87], [5.63, 5.75, 8.87], [1.88, 9.18, 8.74], [5.64, 1.26, 9.02], [7.34, 3.95, 10.33], [3.93, 3.95, 10.34], [0.21, 6.56, 10.28], [3.55, 6.56, 10.27], [1.88, 2.87, 10.54], [5.63, 7.62, 10.34], [5.63, 2.57, 10.74], [1.88, 7.94, 10.76], [0.3, 1.28, 11.02], [3.45, 1.28, 11.02], [7.24, 9.23, 11.03], [4.03, 9.23, 11.03], [3.76, 5.27, 12.49], [0.0, 5.27, 12.49], [3.76, 0.0, 12.49], [0.0, 0.0, 12.49], [1.88, 6.7, 12.49], [5.63, 3.84, 12.49], [1.88, 9.85, 12.49], [5.63, 0.7, 12.49], [1.88, 3.91, 12.49], [5.63, 6.64, 12.49], [7.27, 9.24, 13.95], [3.99, 9.24, 13.95], [0.24, 1.3, 13.95], [3.52, 1.3, 13.95], [1.88, 8.1, 14.22], [5.63, 2.44, 14.22], [5.63, 7.72, 14.48], [1.88, 2.83, 14.48], [0.24, 6.58, 14.75], [3.52, 6.58, 14.75], [7.27, 3.97, 14.75], [3.99, 3.97, 14.75], [3.76, 0.0, 16.21], [0.0, 0.0, 16.21], [3.76, 5.27, 16.21], [0.0, 5.27, 16.21], [1.88, 1.43, 16.21], [5.63, 9.11, 16.21], [1.88, 4.57, 16.21], [5.63, 5.97, 16.21], [1.88, 9.18, 16.21], [5.63, 1.37, 16.21], [7.27, 3.97, 17.67], [3.99, 3.97, 17.67], [0.24, 6.58, 17.67], [3.52, 6.58, 17.67], [1.88, 2.83, 17.93], [5.63, 7.72, 17.93], [5.63, 2.44, 18.2], [1.88, 8.1, 18.2], [0.24, 1.3, 18.46], [3.52, 1.3, 18.46], [7.27, 9.24, 18.46], [3.99, 9.24, 18.46], [3.74, 5.29, 19.78], [0.05, 5.31, 19.82], [3.74, 10.5, 19.94], [0.04, 10.51, 19.88], [1.91, 6.69, 19.89], [5.65, 3.87, 19.99], [1.87, 9.88, 19.84], [5.63, 0.67, 19.95], [1.87, 3.85, 20.09], [5.64, 6.6, 19.84], [7.35, 9.1, 21.32], [3.92, 9.11, 21.35], [0.29, 1.26, 21.4], [3.4, 1.23, 21.44], [1.9, 7.72, 21.84], [5.65, 2.38, 21.59], [5.68, 7.53, 21.85], [1.82, 2.84, 22.23], [0.22, 6.25, 22.05], [3.66, 6.25, 22.06], [7.18, 3.6, 22.94], [4.05, 3.52, 22.73], [3.7, 10.45, 23.44], [7.43, 10.37, 23.25], [3.97, 5.12, 23.74], [0.09, 5.35, 24.05], [1.75, 1.3, 23.96], [5.55, 9.06, 23.5], [1.99, 4.83, 23.91], [5.7, 6.11, 23.67], [1.8, 9.03, 23.74], [5.61, 1.11, 23.4], [6.63, 4.77, 25.88], [4.17, 3.73, 25.56], [0.22, 7.24, 25.03], [3.76, 6.23, 25.5], [5.49, 7.82, 25.21], [6.05, 2.73, 24.77], [2.58, 7.21, 36.21], [3.64, 8.42, 34.02], [2.63, 7.23, 31.65], [3.59, 8.45, 29.47], [3.04, 7.22, 27.08], [4.63, 5.29, 36.21], [5.69, 6.51, 34.02], [4.68, 5.31, 31.65], [5.6, 6.36, 29.4], [5.03, 5.05, 26.95], [7.36, 6.25, 36.21], [0.9, 7.46, 34.02], [-0.1, 6.27, 31.65], [0.92, 7.55, 29.21], [0.32, 6.2, 26.75], [3.95, 2.41, 36.21], [5.0, 3.63, 34.02], [3.99, 2.43, 31.65], [5.03, 3.57, 29.29], [3.99, 2.32, 27.09], [6.68, 3.37, 36.21], [0.22, 4.59, 34.02], [6.72, 3.39, 31.65], [0.22, 4.62, 29.46], [0.14, 3.34, 27.2], [1.9, 4.33, 36.21], [2.95, 5.55, 34.02], [1.94, 4.35, 31.65], [2.84, 5.33, 28.95], [2.35, 4.54, 25.98], [3.27, 10.08, 36.21], [4.32, 0.76, 34.02], [3.31, 10.1, 31.65], [4.35, 0.72, 29.34], [3.74, 9.98, 27.04], [6.0, 0.5, 36.21], [7.05, 1.71, 34.02], [6.04, 0.52, 31.65], [7.11, 1.73, 29.44], [6.51, 0.4, 27.05], [1.22, 1.45, 36.21], [2.27, 2.67, 34.02], [1.26, 1.48, 31.65], [2.21, 2.6, 29.18], [1.58, 1.25, 25.85], [5.32, 8.16, 36.21], [6.37, 9.38, 34.02], [5.36, 8.18, 31.65], [6.5, 9.62, 29.61], [5.76, 8.19, 27.8], [0.53, 9.12, 36.21], [1.59, 10.34, 34.02], [0.58, 9.14, 31.65], [1.48, 10.37, 28.49], [1.3, 8.81, 25.68]], "largest_force_eV_per_A": 0.059}, "notes_on_the_results": {"warnings": ["Gd₃NbO₇'s bare levels, and so the dipole, are those of its partly filled plane, and may be far from a real surface's. So may the line-up, where the crystals hardly bond.", "The Fermi level has reached r²SCAN's own conduction band, whose carriers hold it back, so the barriers are less sure. The edges are read just behind the relaxed atoms.", "The joined cell has rearranged, moving an atom of O in Gd₃NbO₇ by 1.3 Å and an atom of Ti in Ti by 1.5 Å, and another search could end elsewhere."]}, "run_times": ["structure search with the learned potential PET-MAD and D3 (165 atoms): 536 s on 16 vCPUs (Intel Xeon).", "r²SCAN+rVV10 potentials and edges of a bulk crystal in our DFT code (22 atoms): 8 s on 16 vCPUs (AMD EPYC).", "HSE06 band edges of a bulk crystal in our DFT code (22 atoms): 48 s on 60 vCPUs (AMD EPYC).", "r²SCAN+rVV10 relaxation of a slab in our DFT code, 11 runs (110 to 165 atoms): 458 to 5,786 s each on 16 vCPUs (AMD EPYC, Intel Xeon).", "r²SCAN+rVV10 single point of a slab in our DFT code, 6 runs (110 to 165 atoms): 430 to 10,725 s each on 16 vCPUs (AMD EPYC, Intel Xeon).", "r²SCAN+rVV10 relaxation of a slab in our DFT code (55 atoms): 38 s on 16 vCPUs (AMD EPYC).", "r²SCAN+rVV10 single point of a slab in our DFT code (55 atoms): 106 s on 16 vCPUs (Intel Xeon)."]}